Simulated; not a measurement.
{"series": "Paramagnetic pairs with a vacancy of La in hexagonal La₂O₃, at the charge -1", "what_changes": "its partner (a small v is a vacancy)", "about": "These values are gathered from the members' own records, and the series may have further members that aren't given here. A pair of members is compared in the methods that have both. The methods disagree on it if two put it in opposite orders, each by more than any stated margin, and it's otherwise too close to tell if one is within that margin. Signs are counted likewise. A percentage is null where the mean size is within the margin. Agreement between methods doesn't show that they're right.", "quantities": [{"quantity": "the principal hyperfine coupling of ¹³⁹La, for the shell and along the axis where it's largest in HSE06, in MHz", "methods_and_checks": ["These are calculated by DFT in VASP, in HSE06, a dielectric-dependent PBE0, r²SCAN and PBEsol, all at HSE06's static structure, with no spin–orbit coupling. Even in the hybrids, a small isotropic part can be off by tens of per cent or more for that reason, as each record's tests on radicals show. Each cell has one k-point. For the same spin density a coupling goes as 1/S. Against measured couplings, HSE06's median error in size was 7% for nuclei other than transition-metal guests' own, which passed our check, and 39% for those, which missed it: d³ and d⁵ ions were too small, and the d⁷ and d⁸ ions of Co, Ni and Cu too large."], "members": [{"member": "Ge_La, S = 1/2", "note": "never the lowest charge", "HSE06": 57.4, "DD-PBE0": 54.9, "r²SCAN": 64.2, "PBEsol": 32.0}, {"member": "Hf_La, S = 1/2", "note": "never the lowest charge; perhaps not the lowest state", "HSE06": 70.6, "DD-PBE0": 70.7, "r²SCAN": 81.8, "PBEsol": 67.3}, {"member": "Si_La, S = 1/2", "note": "never the lowest charge", "HSE06": 34.7, "DD-PBE0": 35.9, "r²SCAN": 41.5, "PBEsol": 37.8}], "agreement": {"margin": 1.0, "all methods": {"on_each_member's_sign": {"agree": 3, "disagree": 0}, "on_each_pair's_order": {"agree": 2, "disagree": 1}}, "DD-PBE0 against HSE06": {"on_each_member's_sign": {"agree": 3, "disagree": 0}, "on_each_pair's_order": {"agree": 3, "disagree": 0}, "mean_difference": -0.4, "mean_absolute_difference_as_percent_of_the_mean_size": 2.3, "mean_absolute_difference_in_changes_between_members_as_percent_of_their_mean_size": 10.3}, "r²SCAN against HSE06": {"on_each_member's_sign": {"agree": 3, "disagree": 0}, "on_each_pair's_order": {"agree": 3, "disagree": 0}, "mean_difference": 8.27, "mean_absolute_difference_as_percent_of_the_mean_size": 15.2, "mean_absolute_difference_in_changes_between_members_as_percent_of_their_mean_size": 12.3}, "PBEsol against HSE06": {"on_each_member's_sign": {"agree": 3, "disagree": 0}, "on_each_pair's_order": {"agree": 2, "disagree": 1}, "mean_difference": -8.53, "mean_absolute_difference_as_percent_of_the_mean_size": 19.5, "mean_absolute_difference_in_changes_between_members_as_percent_of_their_mean_size": 79.4}}}, {"quantity": "the principal hyperfine coupling of ¹⁷O, for the shell and along the axis where it's largest in HSE06, in MHz", "methods_and_checks": ["These are calculated by DFT in VASP, in HSE06, a dielectric-dependent PBE0, r²SCAN and PBEsol, all at HSE06's static structure, with no spin–orbit coupling. Even in the hybrids, a small isotropic part can be off by tens of per cent or more for that reason, as each record's tests on radicals show. Each cell has one k-point. For the same spin density a coupling goes as 1/S. Against measured couplings, HSE06's median error in size was 7% for nuclei other than transition-metal guests' own, which passed our check, and 39% for those, which missed it: d³ and d⁵ ions were too small, and the d⁷ and d⁸ ions of Co, Ni and Cu too large."], "members": [{"member": "Ge_La, S = 1/2", "note": "never the lowest charge", "HSE06": -291.0, "DD-PBE0": -287.0, "r²SCAN": -319.0, "PBEsol": -205.0}, {"member": "Hf_La, S = 1/2", "note": "never the lowest charge; perhaps not the lowest state", "HSE06": -253.0, "DD-PBE0": -248.0, "r²SCAN": -268.0, "PBEsol": -206.0}, {"member": "Si_La, S = 1/2", "note": "never the lowest charge", "HSE06": -266.0, "DD-PBE0": -261.0, "r²SCAN": -292.0, "PBEsol": -201.0}], "agreement": {"margin": 1.0, "all methods": {"on_each_member's_sign": {"agree": 3, "disagree": 0}, "on_each_pair's_order": {"agree": 1, "disagree": 1, "too_close_to_tell": 1}}, "DD-PBE0 against HSE06": {"on_each_member's_sign": {"agree": 3, "disagree": 0}, "on_each_pair's_order": {"agree": 3, "disagree": 0}, "mean_difference": 4.67, "mean_absolute_difference_as_percent_of_the_mean_size": 1.7, "mean_absolute_difference_in_changes_between_members_as_percent_of_their_mean_size": 2.6}, "r²SCAN against HSE06": {"on_each_member's_sign": {"agree": 3, "disagree": 0}, "on_each_pair's_order": {"agree": 3, "disagree": 0}, "mean_difference": -23.0, "mean_absolute_difference_as_percent_of_the_mean_size": 8.5, "mean_absolute_difference_in_changes_between_members_as_percent_of_their_mean_size": 34.2}, "PBEsol against HSE06": {"on_each_member's_sign": {"agree": 3, "disagree": 0}, "on_each_pair's_order": {"agree": 1, "disagree": 1, "too_close_to_tell": 1}, "mean_difference": 66.0, "mean_absolute_difference_as_percent_of_the_mean_size": 24.4, "mean_absolute_difference_in_changes_between_members_as_percent_of_their_mean_size": 102.6}}}]}